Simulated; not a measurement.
{"material": "Cccm SrGa₂Te₄(010) on I4₁/amd HfSiO₄(100)", "family": "junctions of semiconductors and insulators", "design": {"substrate": "HfSiO4", "film": "SrGa2Te4", "fit": 1}, "method": "One abrupt interface between two stoichiometric slabs in vacuum, at 0 K, with the film strained to the substrate. Indices are on the axes of each space group's standard setting. Each crystal was relaxed beforehand in r²SCAN+rVV10 in VASP. The learned potential PET-MAD ranked its faces and endings, and with D3 chose the arrangement, and but for magnetic metals and some other magnets set the film's thinning and inner displacements and each slab's far face, which DFT holds as they are. r²SCAN+rVV10 in our DFT code (PAW, 480 eV, dipole correction) relaxed up to 6 Å on each side of the interface, and the same atoms of each slab alone, for up to three pairs of endings. The values are those of the pair with the highest work of separation less the cost of its two cuts, which is the potential's less what the bare slabs gain in DFT. Band edges are those of the unstrained bulk crystals in HSE06, plus any spin–orbit shift from r²SCAN in VASP, lined up by the atoms' potentials in each slab's middle, and followed to the interface along any field there.", "check_against_measurements": {"summary": "The valence offsets were compared with published measurements on 103 pairs, whatever face was measured, and the conduction offsets on 40, many of them derived from measured gaps. They were 0.91 and 0.93 eV off (root mean square). Half of the valence offsets were within 0.38 eV, but 19 missed by over 1 eV, and the worst by 3.9 eV. Sorted afterwards, those with a face that is said to be made neutral by a partly filled plane, or with a warning of a field, did no better than predicting no change, and those with a gap of over 6 eV were about 1.2 eV off. The work and the dipole are unchecked. About a fifth of the library was added after this comparison: most of its magnets, ordered alloys and semimetals, every crystal of over 24 atoms, and those with Pr, Nd or a noble gas.", "properties": {"valence offset": {"bar": "missed, with a mean error in a change of 0.92 eV, against a bar of 0.35 and 1.76 for predicting no change", "least_change_taken_as_resolved": "0.95 eV"}, "conduction offset": {"bar": "missed, with a mean error in a change of 0.70 eV, against a bar of 0.35 and 1.42 for predicting no change", "least_change_taken_as_resolved": "0.95 eV"}}}, "known_limit": "Our DFT code often warns that a k-mesh, which is shifted off Γ, lacks the crystal's symmetry. For 107 bulk crystals with that warning, the HSE06 gaps were within 0.1 eV of VASP's. Its effect on the slabs is untested.", "warnings": ["Nothing tests how far the two crystals would react in time, or whether this interface could be grown. Other faces, endings or oxygen contents can give very different values."], "caution": "Some of these results are doubtful; see the notes after them.", "substrate": {"formula": "HfSiO4", "space_group": "I4_1/amd", "lattice_lengths_A": [6.557, 6.557, 5.963], "face": "(100)", "cells_in_the_ending": 1, "outer_planes_before_relaxing": "O₂, Hf₂Si₂O₄ at 1.2 Å, O₂ at 2.4 Å", "on_the_relaxed_bare_face": "each element's outermost atom lies at a depth of 0.0 Å for O, 1.1 Å for Si and 1.2 Å for Hf", "hse06_gap_eV": 7.29, "r2scan_rvv10_gap_without_spin_orbit_coupling_eV": 6.06, "spin_orbit_coupling_included": true, "bare_ionisation_energy_eV": 9.15, "bare_electron_affinity_eV": 1.86}, "film": {"formula": "SrGa2Te4", "space_group": "Cccm", "lattice_lengths_A": [6.724, 11.68, 11.715], "face": "(010)", "cells_in_the_ending": 1, "outer_planes_before_relaxing": "Sr, Te₂ at 0.9 Å, Ga₄Te₄ at 2.9 Å (the cut goes through a plane of Sr₂, and leaves it partly filled, with Sr)", "on_the_relaxed_bare_face": "each element's outermost atom lies at a depth of 0.0 Å for Sr, 0.2 Å for Te and 2.2 Å for Ga", "note": "The lattice lengths are the unstrained crystal's, and the bare levels the strained film's.", "hse06_gap_eV": 0.85, "r2scan_rvv10_gap_without_spin_orbit_coupling_eV": 0.66, "spin_orbit_coupling_included": true, "bare_ionisation_energy_eV": 4.14, "bare_electron_affinity_eV": 3.3}, "fit": "1 cell of SrGa₂Te₄(010) on 2 of HfSiO₄(100), with [100] along [010], in 78.2 Å² and 200 atoms; the film is strained by +1.8% and −2.5% in the plane and +0.6% along its normal", "values": {"valence_offset_eV": 3.99, "conduction_offset_eV": -2.45, "work_of_separation_J_per_m2": 0.66, "shortest_distance_across_A": 2.42, "interface_dipole_eV": -1.02, "alignment": "straddling (type I), with the lower conduction edge in SrGa₂Te₄ and the higher valence edge in SrGa₂Te₄"}, "standard_errors": {}, "definitions": {"valence_offset_eV": "The film's valence edge less the substrate's.", "conduction_offset_eV": "The film's conduction edge less the substrate's.", "work_of_separation_J_per_m2": "The energy to part the interface into two relaxed slabs, with the film still strained.", "shortest_distance_across_A": "The shortest distance between an atom of the substrate and one of the film.", "interface_dipole_eV": "How far joining raises the film's levels against the substrate's, from where a common vacuum level puts them."}, "search": ["the learned potential PET-MAD, with D3's dispersion, relaxed 32 placings, and has a work of separation of 0.71 J/m² for this one", "HfSiO₄ ends, before relaxing and in one cell of its face, in O₂, Hf₂Si₂O₄ at 1.2 Å, O₂ at 2.4 Å", "SrGa₂Te₄ ends, before relaxing and in one cell of its face, in Sr, Te₂ at 0.9 Å, Ga₄Te₄ at 2.9 Å (the cut goes through a plane of Sr₂, and leaves it partly filled, with Sr)"], "other_endings": [], "bonding": "shortest distance across 2.42 Å (Sr–O, the film's atom first); contacts within 1.17 times their covalent radii and 0.7 Å of both atoms' shortest: Sr–O 2.6 per nm² at 2.42 Å, Te–Hf 2.6 per nm² at 3.30 Å", "structure": {"cell_A": [[0.0, 6.557, 0.0], [-11.925, 0.0, 0.0], [0.0, 0.0, 56.0]], "symbols": "O O Hf Hf Si Si O O O O O O O O Hf Hf Si Si O O O O O O O O Hf Hf Si Si O O O O O O O O Hf Hf Si Si O O O O O O O O Hf Hf Si Si O O O O O O O O Hf Hf Si Si O O O O O O O O Hf Hf Si Si O O O O O O O O Hf Hf Si Si O O O O O O O O Hf Hf Si Si O O O O O O O O Hf Hf Si Si O O O O O O O O Hf Hf Si Si O O O O O O O O Hf Hf Si Si O O O O O O Sr Te Te Ga Ga Te Te Te Te Ga Ga Te Te Sr Sr Te Te Ga Ga Te Te Te Te Ga Ga Te Te Sr Sr Te Te Ga Ga Te Te Te Te Ga Ga Te Te Sr Sr Te Te Ga Ga Te Te Te Te Ga Ga Te Te Sr", "substrate_atoms": 144, "positions_from_the_learned_potential_A": [[-1.24, 3.28, 6.68], [-0.25, 0.0, 6.68], [-4.54, 6.56, 7.91], [-2.91, 3.28, 7.91], [-6.0, 3.28, 7.73], [-1.46, 6.55, 7.73], [-4.85, 2.09, 7.73], [-2.6, 1.18, 7.73], [-4.85, 4.46, 7.73], [-2.6, 5.37, 7.73], [-0.48, 6.56, 9.08], [-1.02, 3.28, 9.08], [-4.08, 6.56, 9.93], [-3.38, 3.28, 9.93], [-1.47, 3.28, 11.13], [-5.98, 6.56, 11.13], [-2.99, 6.56, 11.14], [-4.46, 3.28, 11.14], [-1.92, 5.34, 11.14], [-5.53, 4.49, 11.15], [-1.92, 1.21, 11.14], [-5.54, 2.06, 11.15], [-3.4, 3.28, 12.36], [-4.06, 6.56, 12.36], [-1.08, 3.28, 13.21], [-0.41, 6.56, 13.21], [-4.47, 6.56, 14.42], [-2.98, 3.28, 14.42], [-5.96, 3.28, 14.42], [-1.49, 6.56, 14.42], [-4.89, 2.07, 14.42], [-2.57, 1.21, 14.42], [-4.89, 4.49, 14.42], [-2.57, 5.34, 14.42], [-0.41, 0.0, 15.64], [-1.08, 3.28, 15.64], [-4.06, 6.56, 16.49], [-3.4, 3.28, 16.49], [-1.49, 3.28, 17.7], [-5.96, 6.56, 17.7], [-2.98, 6.56, 17.7], [-4.47, 3.28, 17.7], [-1.9, 5.34, 17.7], [-5.55, 4.49, 17.7], [-1.9, 1.21, 17.7], [-5.55, 2.07, 17.7], [-3.4, 3.28, 18.91], [-4.06, 6.56, 18.91], [-1.08, 3.28, 19.77], [-0.41, 6.56, 19.77], [-4.45, 0.0, 20.96], [-3.0, 3.28, 20.96], [-5.97, 3.28, 20.98], [-1.48, 6.56, 20.98], [-4.9, 2.06, 20.98], [-2.55, 1.21, 20.98], [-4.9, 4.49, 20.98], [-2.55, 5.34, 20.98], [-0.4, 6.55, 22.21], [-1.08, 3.28, 22.19], [-4.01, 0.01, 23.03], [-3.44, 3.27, 23.03], [-1.58, 3.27, 24.19], [-5.87, 0.01, 24.19], [-3.03, 6.55, 24.37], [-4.42, 3.28, 24.37], [-1.89, 5.36, 24.32], [-5.56, 4.47, 24.32], [-1.89, 1.18, 24.36], [-5.56, 2.1, 24.36], [-3.23, 3.29, 25.44], [-4.22, 6.54, 25.44], [-7.2, 3.28, 6.68], [-6.21, 0.0, 6.68], [-10.51, 6.56, 7.91], [-8.87, 3.28, 7.91], [-0.04, 3.28, 7.73], [-7.42, 6.55, 7.73], [-10.82, 2.09, 7.73], [-8.56, 1.18, 7.73], [-10.82, 4.46, 7.73], [-8.56, 5.37, 7.73], [-6.44, 6.56, 9.08], [-6.98, 3.28, 9.08], [-10.04, 6.56, 9.93], [-9.34, 3.28, 9.93], [-7.43, 3.28, 11.13], [-0.02, 6.56, 11.13], [-8.95, 6.56, 11.14], [-10.43, 3.28, 11.14], [-7.88, 5.34, 11.14], [-11.5, 4.49, 11.15], [-7.88, 1.21, 11.14], [-11.5, 2.06, 11.15], [-9.36, 3.28, 12.36], [-10.02, 6.56, 12.36], [-7.04, 3.28, 13.21], [-6.38, 6.56, 13.21], [-10.43, 6.56, 14.42], [-8.94, 3.28, 14.42], [-11.92, 3.28, 14.42], [-7.45, 6.56, 14.42], [-10.85, 2.07, 14.42], [-8.53, 1.21, 14.42], [-10.85, 4.49, 14.42], [-8.53, 5.34, 14.42], [-6.38, 0.0, 15.64], [-7.04, 3.28, 15.64], [-10.02, 6.56, 16.49], [-9.36, 3.28, 16.49], [-7.45, 3.28, 17.7], [-11.92, 6.56, 17.7], [-8.94, 6.56, 17.7], [-10.43, 3.28, 17.7], [-7.87, 5.34, 17.7], [-11.51, 4.49, 17.7], [-7.87, 1.21, 17.7], [-11.51, 2.07, 17.7], [-9.36, 3.28, 18.91], [-10.02, 6.56, 18.91], [-7.04, 3.28, 19.77], [-6.38, 6.56, 19.77], [-10.42, 0.0, 20.96], [-8.96, 3.28, 20.96], [-0.01, 3.28, 20.97], [-7.45, 6.56, 20.97], [-10.86, 2.06, 20.99], [-8.52, 1.21, 20.99], [-10.86, 4.49, 20.98], [-8.52, 5.34, 20.98], [-6.37, 6.55, 22.19], [-7.05, 3.29, 22.21], [-9.98, 6.55, 23.04], [-9.39, 3.28, 23.04], [-7.46, 3.29, 24.24], [-11.91, 6.55, 24.24], [-8.95, 0.03, 24.31], [-10.43, 3.25, 24.31], [-7.83, 5.38, 24.43], [-11.54, 4.46, 24.43], [-7.83, 1.21, 24.34], [-11.55, 2.07, 24.34], [-9.3, 3.28, 25.46], [-10.08, 0.0, 25.46], [-3.72, 4.93, 49.32], [-0.77, 3.48, 49.21], [-6.68, 6.36, 49.21], [-0.63, 1.76, 47.21], [-6.8, 1.52, 47.21], [-2.71, 0.12, 46.96], [-10.55, 0.09, 47.2], [-4.72, 3.15, 46.98], [-8.81, 3.19, 47.19], [-0.63, 5.01, 47.02], [-6.8, 4.83, 47.02], [-0.72, 3.28, 45.05], [-6.71, 6.55, 45.05], [-3.72, 1.64, 44.18], [-9.68, 1.64, 44.18], [-0.75, 0.08, 43.29], [-6.69, 3.2, 43.29], [-0.73, 4.91, 41.33], [-6.7, 4.93, 41.33], [-2.81, 3.29, 41.24], [-10.59, 3.27, 41.25], [-4.63, 6.55, 41.25], [-8.77, 0.01, 41.24], [-0.74, 1.65, 41.15], [-6.69, 1.63, 41.16], [-0.73, 6.48, 39.19], [-6.71, 3.36, 39.19], [-3.72, 4.92, 38.31], [-9.68, 4.92, 38.31], [-0.75, 3.36, 37.42], [-6.69, 6.48, 37.42], [-0.73, 1.63, 35.46], [-6.7, 1.65, 35.46], [-2.81, 0.01, 35.37], [-10.59, 6.55, 35.37], [-4.63, 3.27, 35.37], [-8.77, 3.29, 35.37], [-0.74, 4.93, 35.28], [-6.69, 4.91, 35.28], [-0.73, 3.2, 33.32], [-6.71, 0.08, 33.32], [-3.72, 1.64, 32.43], [-9.68, 1.64, 32.43], [-0.75, 0.01, 31.58], [-6.69, 3.28, 31.57], [-0.85, 4.8, 29.65], [-6.59, 5.03, 29.64], [-2.86, 3.21, 29.5], [-10.69, 3.17, 29.66], [-4.57, 0.08, 29.49], [-8.67, 0.11, 29.66], [-0.85, 1.56, 29.42], [-6.59, 1.72, 29.42], [-0.9, 6.36, 27.49], [-6.54, 3.48, 27.49], [-9.68, 4.92, 27.17]], "relaxed_positions_A": [[-1.24, 3.28, 6.68], [-0.25, 0.0, 6.68], [-4.54, 6.56, 7.91], [-2.91, 3.28, 7.91], [-6.0, 3.28, 7.73], [-1.46, 6.55, 7.73], [-4.85, 2.09, 7.73], [-2.6, 1.18, 7.73], [-4.85, 4.46, 7.73], [-2.6, 5.37, 7.73], [-0.48, 6.56, 9.08], [-1.02, 3.28, 9.08], [-4.08, 6.56, 9.93], [-3.38, 3.28, 9.93], [-1.47, 3.28, 11.13], [-5.98, 6.56, 11.13], [-2.99, 6.56, 11.14], [-4.46, 3.28, 11.14], [-1.92, 5.34, 11.14], [-5.53, 4.49, 11.15], [-1.92, 1.21, 11.14], [-5.54, 2.06, 11.15], [-3.4, 3.28, 12.36], [-4.06, 6.56, 12.36], [-1.08, 3.28, 13.21], [-0.41, 6.56, 13.21], [-4.47, 6.56, 14.42], [-2.98, 3.28, 14.42], [-5.96, 3.28, 14.42], [-1.49, 6.56, 14.42], [-4.89, 2.07, 14.42], [-2.57, 1.21, 14.42], [-4.89, 4.49, 14.42], [-2.57, 5.34, 14.42], [-0.41, 0.0, 15.64], [-1.08, 3.28, 15.64], [-4.06, 6.56, 16.49], [-3.4, 3.28, 16.49], [-1.49, 3.28, 17.7], [-5.96, 6.56, 17.7], [-2.98, 6.56, 17.7], [-4.47, 3.28, 17.7], [-1.9, 5.34, 17.7], [-5.55, 4.49, 17.7], [-1.9, 1.21, 17.7], [-5.55, 2.07, 17.7], [-3.4, 3.28, 18.91], [-4.06, 6.56, 18.91], [-1.08, 3.28, 19.77], [-0.41, 6.56, 19.77], [-4.45, 0.0, 20.98], [-3.0, 3.28, 20.98], [-5.97, 3.28, 20.99], [-1.48, 6.56, 20.99], [-4.9, 2.06, 20.98], [-2.55, 1.22, 20.98], [-4.9, 4.49, 20.98], [-2.55, 5.34, 20.98], [-0.4, 6.55, 22.21], [-1.09, 3.28, 22.19], [-4.01, 0.02, 23.02], [-3.44, 3.26, 23.02], [-1.58, 3.27, 24.21], [-5.88, 0.01, 24.21], [-3.03, 6.55, 24.36], [-4.43, 3.28, 24.36], [-1.9, 5.36, 24.28], [-5.56, 4.47, 24.28], [-1.89, 1.18, 24.33], [-5.56, 2.1, 24.33], [-3.23, 3.29, 25.42], [-4.23, 6.55, 25.42], [-7.2, 3.28, 6.68], [-6.21, 0.0, 6.68], [-10.51, 6.56, 7.91], [-8.87, 3.28, 7.91], [-0.04, 3.28, 7.73], [-7.42, 6.55, 7.73], [-10.82, 2.09, 7.73], [-8.56, 1.18, 7.73], [-10.82, 4.46, 7.73], [-8.56, 5.37, 7.73], [-6.44, 6.56, 9.08], [-6.98, 3.28, 9.08], [-10.04, 6.56, 9.93], [-9.34, 3.28, 9.93], [-7.43, 3.28, 11.13], [-0.02, 6.56, 11.13], [-8.95, 6.56, 11.14], [-10.43, 3.28, 11.14], [-7.88, 5.34, 11.14], [-11.5, 4.49, 11.15], [-7.88, 1.21, 11.14], [-11.5, 2.06, 11.15], [-9.36, 3.28, 12.36], [-10.02, 6.56, 12.36], [-7.04, 3.28, 13.21], [-6.38, 6.56, 13.21], [-10.43, 6.56, 14.42], [-8.94, 3.28, 14.42], [-11.92, 3.28, 14.42], [-7.45, 6.56, 14.42], [-10.85, 2.07, 14.42], [-8.53, 1.21, 14.42], [-10.85, 4.49, 14.42], [-8.53, 5.34, 14.42], [-6.38, 0.0, 15.64], [-7.04, 3.28, 15.64], [-10.02, 6.56, 16.49], [-9.36, 3.28, 16.49], [-7.45, 3.28, 17.7], [-11.92, 6.56, 17.7], [-8.94, 6.56, 17.7], [-10.43, 3.28, 17.7], [-7.87, 5.34, 17.7], [-11.51, 4.49, 17.7], [-7.87, 1.21, 17.7], [-11.51, 2.07, 17.7], [-9.36, 3.28, 18.91], [-10.02, 6.56, 18.91], [-7.04, 3.28, 19.77], [-6.38, 6.56, 19.77], [-10.42, 0.0, 20.98], [-8.95, 3.28, 20.98], [-0.01, 3.28, 20.98], [-7.45, 6.56, 20.98], [-10.86, 2.06, 20.98], [-8.52, 1.22, 20.98], [-10.86, 4.49, 20.98], [-8.52, 5.34, 20.98], [-6.36, 6.56, 22.19], [-7.06, 3.28, 22.21], [-9.97, 6.56, 23.03], [-9.41, 3.28, 23.03], [-7.46, 3.29, 24.27], [-11.92, 6.55, 24.27], [-8.95, 0.03, 24.31], [-10.43, 3.25, 24.31], [-7.83, 5.38, 24.41], [-11.55, 4.46, 24.41], [-7.83, 1.21, 24.34], [-11.55, 2.07, 24.34], [-9.3, 3.29, 25.45], [-10.08, -0.01, 25.45], [-3.73, 4.93, 49.36], [-0.77, 3.48, 49.24], [-6.69, 6.36, 49.24], [-0.64, 1.75, 47.25], [-6.81, 1.52, 47.24], [-2.72, 0.12, 47.0], [-10.56, 0.09, 47.24], [-4.72, 3.15, 47.01], [-8.81, 3.19, 47.22], [-0.63, 5.0, 47.06], [-6.81, 4.83, 47.05], [-0.72, 3.28, 45.09], [-6.72, 6.55, 45.09], [-3.72, 1.64, 44.22], [-9.69, 1.64, 44.22], [-0.75, 0.08, 43.33], [-6.7, 3.2, 43.33], [-0.74, 4.91, 41.37], [-6.71, 4.93, 41.37], [-2.82, 3.29, 41.28], [-10.59, 3.27, 41.28], [-4.63, 6.55, 41.28], [-8.78, 0.01, 41.28], [-0.75, 1.65, 41.19], [-6.7, 1.63, 41.19], [-0.73, 6.48, 39.23], [-6.72, 3.35, 39.23], [-3.72, 4.92, 38.34], [-9.69, 4.92, 38.34], [-0.75, 3.36, 37.45], [-6.7, 6.48, 37.46], [-0.74, 1.63, 35.49], [-6.71, 1.65, 35.49], [-2.82, 0.01, 35.41], [-10.59, 6.55, 35.41], [-4.63, 3.27, 35.41], [-8.78, 3.29, 35.4], [-0.75, 4.93, 35.32], [-6.7, 4.91, 35.32], [-0.73, 3.2, 33.35], [-6.72, 0.08, 33.35], [-3.72, 1.64, 32.47], [-9.69, 1.64, 32.47], [-0.76, 0.01, 31.54], [-6.68, 3.27, 31.54], [-0.86, 4.79, 29.65], [-6.59, 5.05, 29.65], [-2.87, 3.19, 29.43], [-10.7, 3.16, 29.65], [-4.58, 0.09, 29.43], [-8.67, 0.12, 29.65], [-0.85, 1.55, 29.4], [-6.6, 1.73, 29.4], [-0.91, 6.35, 27.44], [-6.54, 3.49, 27.44], [-9.69, 4.92, 27.19]], "largest_force_eV_per_A": 0.056}, "notes_on_the_results": {"warnings": ["SrGa₂Te₄'s bare levels, and so the dipole, are those of its partly filled plane, and may be far from a real surface's. So may the line-up, where the crystals hardly bond."]}, "run_times": ["structure search with the learned potential PET-MAD and D3 (200 atoms): 662 s on 16 vCPUs (AMD EPYC).", "r²SCAN+rVV10 potentials and edges of a bulk crystal in our DFT code, 2 runs (12 to 14 atoms): 7 to 12 s each on 16 vCPUs (AMD EPYC, Intel Xeon).", "HSE06 band edges of a bulk crystal in our DFT code, 2 runs (12 to 14 atoms): 17 to 29 s each on 16 vCPUs (AMD EPYC, Intel Xeon).", "r²SCAN+rVV10 relaxation of a slab in our DFT code, 3 runs (56 to 200 atoms): 145 to 1,885 s each on 16 vCPUs (Intel Xeon).", "r²SCAN+rVV10 single point of a slab in our DFT code, 3 runs (56 to 200 atoms): 71 to 317 s each on 16 vCPUs (Intel Xeon)."]}